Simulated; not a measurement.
{"property": "energy of slip along a plane", "host": "IrSi", "host_structure": "MnP-type", "slip": "slip by [0 1 0] on (0 0 1)", "series": ["The slip by [0 1 0] on (0 0 1) in MnP-type crystals", "Slip in MnP-type IrSi"], "definition": "It's the generalised stacking-fault energy: the excess over the perfect crystal, for each unit of area, as the crystal above a plane slips on that below. Its highest value is the unstable fault energy, and isn't a dislocation's Peierls barrier. On the straight path the atoms and the cell relax only along the normal. Its second half mirrors its first. On the free path they also relax sideways, at right angles to the vector. No atom relaxes along the vector, and the plane keeps its smallest cell, so a lower route may exist. This slip was chosen for its wide gap and short vector, and needn't be one that the crystal uses. Where the plane has unlike gaps between its layers of atoms, the curve is for one of them, which the structure shows.", "method": "r²SCAN, with plane waves and PAW, in a leaning periodic cell of 32 atoms with no vacuum, and one slip plane in its 25 Å. The learned potential PET-MAD mapped 121 shifts, up to 1.1 Å to either side of the straight path, in each of 3 gaps between atomic planes, and chose the gap. Its lowest route gave the free path's starts. The plane waves faded out smoothly about a cutoff of 570 eV, with Gaussian smearing of 0.2 eV, and energies are taken to zero width. It was relaxed on 10×6×1 k-points, and its energy is on 17×10×2 (generalised). The DFT code's search for lower electronic states ran on each final structure, on the coarser mesh, and included magnetic ones. PBEsol, RPBE and LDA repeated the highest points as single points on r²SCAN's structures, at 330, 330 and 330 eV. The structures were scaled by 0.998 for PBEsol, 1.010 for RPBE and 0.992 for LDA, which brings the pure host to that functional's own volume. There is no spin–orbit coupling, and no vibration or temperature. Neighbours are listed out to 2.93 Å, or to 1.22 times the nearest one's distance if that is more.", "known_errors": "The energy of slip hasn't been checked against measurements. Cells half as long again moved six curves' tops by 0.3% on average. A search on a wider grid, with about four times the points, found no lower unbroken path for any of 20 curves drawn at random.", "geometry_r2SCAN": {"vector_in_the_printed_cells_ang": [-3.259, 0.0, 0.0], "its_length_ang": 3.259, "gap_between_the_atomic_planes_ang": 0.795}, "straight_path": {"highest_energy_mJ_per_m2": {"r2SCAN": 2899, "PBEsol": 2724, "RPBE": 2514, "LDA": 2773}, "agreement": "The methods agree on the sign. They span 385, or 14% of their mean size.", "its_share_of_the_vector": 0.5, "steepest_slope_r2SCAN_GPa": 30.45, "curve_r2SCAN": {"share_of_the_vector": [0.083, 0.167, 0.25, 0.333, 0.417, 0.5], "energy_mJ_per_m2": [169, 662, 1404, 2207, 2749, 2899], "restoring_stress_GPa": [12.35, 23.46, 30.01, 27.07, 12.01, 0.0], "expansion_along_the_normal_ang": [0.0, 0.02, 0.04, 0.12, 0.28, 0.36], "shortest_distance_across_the_plane_ang": ["Ir–Si 2.46", "Si–Si 2.42", "Si–Si 2.33", "Si–Si 2.30", "Si–Si 2.37", "Si–Si 2.40"]}, "at_the_highest_point_r2SCAN": {"on_the_coarser_mesh_mJ_per_m2": 2938, "nearest_inequivalent_atoms": [{"element": "Ir", "height_ang": -4.63, "neighbours_ang": "2 Si at 2.390, 1 Si at 2.437, 1 Si at 2.471, 2 Si at 2.568, 2 Ir at 2.815", "bader_charge_e": -1.33}, {"element": "Si", "height_ang": -3.71, "neighbours_ang": "1 Ir at 2.369, 2 Ir at 2.389, 1 Ir at 2.488, 2 Ir at 2.568, 2 Si at 2.709", "bader_charge_e": 1.48}, {"element": "Si", "height_ang": -2.91, "neighbours_ang": "2 Ir at 2.421, 1 Ir at 2.439, 1 Ir at 2.471, 2 Ir at 2.518, 2 Si at 2.709", "bader_charge_e": 1.3}, {"element": "Ir", "height_ang": -2.14, "neighbours_ang": "1 Si at 2.369, 2 Si at 2.420, 2 Si at 2.518, 2 Ir at 2.859", "bader_charge_e": -1.11}, {"element": "Ir", "height_ang": -1.43, "neighbours_ang": "2 Si at 2.421, 1 Si at 2.488, 2 Si at 2.517, 3 Ir at 2.858", "bader_charge_e": -1.21}, {"element": "Si", "height_ang": -0.66, "neighbours_ang": "1 Si at 2.404, 2 Ir at 2.420, 2 Ir at 2.517", "bader_charge_e": 0.85}], "cell_ang": [[3.259, 0.0, 0.0], [0.0, 5.54, 0.0], [-1.629, 0.0, 25.417]], "atoms_ang": ["Si 2.444 1.005 0.219", "Ir 0.815 2.763 1.107", "Ir 0.815 5.533 1.666", "Si 2.444 3.775 2.553", "Si 0.815 1.765 3.352", "Ir 2.444 0.007 4.232", "Ir 2.444 2.777 4.807", "Si 0.815 4.535 5.678", "Si 2.444 1.005 6.476", "Ir 0.815 2.763 7.398", "Ir 0.815 5.533 7.902", "Si 2.444 3.775 8.822", "Si 0.815 1.765 9.624", "Ir 2.444 0.007 10.393", "Ir 2.444 2.777 11.101", "Si 0.815 4.535 11.870", "Si 0.815 1.005 13.189", "Ir -0.815 2.763 13.958", "Ir -0.815 5.533 14.666", "Si 0.815 3.775 15.435", "Si -0.815 1.765 16.237", "Ir 0.815 0.007 17.157", "Ir 0.815 2.777 17.661", "Si -0.815 4.535 18.583", "Si 0.815 1.005 19.381", "Ir -0.815 2.763 20.252", "Ir -0.815 5.533 20.827", "Si 0.815 3.775 21.707", "Si -0.815 1.765 22.506", "Ir 0.815 0.007 23.393", "Ir 0.815 2.777 23.952", "Si -0.815 4.535 24.840"]}}, "free_path": "It leapt 1.0 Å sideways between two points, past a ridge that wasn't calculated, so it gives no barrier.", "perfect_crystal_r2SCAN": {"space_group": "Pnma (62)", "unstrained_cell_to_which_the_indices_refer": {"a_ang": 5.54, "b_ang": 3.259, "c_ang": 6.265, "alpha": 90.0, "beta": 90.0, "gamma": 90.0}, "bulk_modulus_at_fixed_shape_and_sites_GPa": 261, "atoms": [{"element": "Si", "neighbours_ang": "2 Ir at 2.404, 1 Ir at 2.444, 1 Ir at 2.456, 2 Ir at 2.556, 2 Si at 2.707", "bader_charge_e": 1.32}, {"element": "Ir", "neighbours_ang": "2 Si at 2.404, 1 Si at 2.444, 1 Si at 2.456, 2 Si at 2.556, 2 Ir at 2.826", "bader_charge_e": -1.32}]}, "run_times": ["r²SCAN relaxation of the perfect crystal, in the DFT code (8 atoms): 348 s on 8 vCPUs (AMD EPYC).", "a search of paths of slip on the learned potential PET-MAD (16 atoms): 63 s on 16 vCPUs (Intel Xeon).", "r²SCAN single points of the perfect crystal, in the DFT code (32 atoms): 535 s on 8 vCPUs (AMD EPYC).", "r²SCAN relaxations and single points along a slip, in the DFT code, 19 runs (32 atoms): 301 to 702 s each on 16 vCPUs (AMD EPYC).", "PBEsol search for the perfect crystal's volume, in the DFT code (8 atoms): 22 s on 8 vCPUs (AMD EPYC).", "PBEsol single points on r²SCAN's structures, in the DFT code (32 atoms): 149 s on 16 vCPUs (AMD EPYC).", "RPBE search for the perfect crystal's volume, in the DFT code (8 atoms): 28 s on 8 vCPUs (AMD EPYC).", "RPBE single points on r²SCAN's structures, in the DFT code (32 atoms): 190 s on 16 vCPUs (AMD EPYC).", "LDA search for the perfect crystal's volume, in the DFT code (8 atoms): 22 s on 8 vCPUs (AMD EPYC).", "LDA single points on r²SCAN's structures, in the DFT code (32 atoms): 116 s on 16 vCPUs (AMD EPYC)."]}